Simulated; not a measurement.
{"formula": "CaPd5", "space_group": "P6/mmm", "property": "plasma frequency and Fermi velocity", "method": {"name": "r²SCAN", "program": "The DFT code and BoltzTraP2 26.3.1", "known_error": "In our tests on 28 metals, its plasma frequencies missed the measured ones by 13% in the median and were mostly too high, most of all in the magnets Fe and FeSn, at 1.7 and 2.6 times the measured."}, "notes": ["BoltzTraP2 interpolated the bands from 2394 irreducible k-points. The sums over the Fermi surface are at 300 K, without spin–orbit coupling. The plasma frequency is Drude's, unscreened. All electrons are taken to have one mean free path λ, which isn't calculated. Correlations that make electrons heavier are left out."], "caution": "The crystal's structure or ground state is in some doubt; see the notes after the results.", "structure": {"cell": {"a": 5.298, "c": 4.417}, "sites": [["Ca", "1a", 0, 0, 0], ["Pd", "2c", "1/3", "2/3", 0], ["Pd", "3g", 0.5, 0, 0.5]], "relaxed_in": "r²SCAN", "starting_structure": "a guess, made by putting other elements into another crystal's structure, and relaxing or resizing it with learned potentials"}, "values": {"plasma_frequency_eV": 4.97, "rms_fermi_velocity_1e5_m_per_s": 4.43, "resistivity_times_mean_free_path_1e-16_ohm_m2": 9.67, "lowest_plasma_frequency_eV": 4.56, "highest_plasma_frequency_eV": 5.69, "resistivity_times_mean_free_path_along_best_axis_1e-16_ohm_m2": 6.78, "resistivity_times_mean_free_path_along_worst_axis_1e-16_ohm_m2": 12.3}, "ground_state": {"method": "r²SCAN", "program": "dft", "energy_above_hull_meV_per_atom": 8, "magnetic_order": "none"}, "notes_on_the_results": {"notes": ["The plasma frequency is 4.56 eV in the ab plane and 5.69 along c, with a root mean square of 4.97. On their own k-mesh, these sums have 0.86 states per eV and atom at the Fermi level.", "The resistivity times λ is 12.3 × 10⁻¹⁶ Ω m² in the ab plane and 6.78 along c, with a harmonic mean of 9.67.", "The remaining notes are on the crystal's structure and ground state.", "The crystal's relaxation began in space group P-62m with 6 atoms in the primitive cell, and ended within 0.03 Å of the higher symmetry of space group P6/mmm.", "Learned potentials relaxed some other structures of this formula and put them higher, and DFT didn't calculate them, so one may still be lower."]}, "run_times": {"this_property": ["r²SCAN single point with band energies, 6 runs (6 atoms, 576 k-points): from 13 s (bands at 72 k-points) to 38 s (bands at 320 k-points) on 4 vCPUs (Intel Xeon), summing to 2.8 min.", "r²SCAN single point with band energies, 4 runs (6 atoms, 576 k-points): from 5 s (bands at 363 k-points) to 11 s (bands at 1,197 k-points) on 16 vCPUs (AMD EPYC), summing to 38 s.", "BoltzTraP2, band interpolation and Boltzmann transport, 5 runs (6 atoms, 5 bands): from 5 s (72 irreducible k-points) to 53 s (2,394 irreducible k-points) on 4 vCPUs (AMD EPYC), summing to 88 s.", "Together these used 27 vCPU-minutes."]}}